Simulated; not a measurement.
{"title": "Ordered monolayers of R–COOH (R = ethyl) on bare GaN(10-10)", "method": "Plane-wave PAW DFT in VASP 6.6.1, at 0 K with no vibrations. rev-vdW-DF2 relaxed the structures, and r²SCAN+rVV10, optB88-vdW and BEEF-vdW are single points on those. The three vdW-DFs use VASP's recommended PAW datasets at 500 eV, and r²SCAN+rVV10 harder ones at 600 eV. The single points have real-space projectors, a dipole correction and on a metal a finer mesh of k-points than the relaxations. Smearing is Gaussian, of 0.15 eV on a metal and otherwise 0.03, and energies are extrapolated to none. At each density, rigid molecules with extended chains were packed from random starts, the learned potential PET-MAD-S with D3 relaxed and varied the best of those, and DFT relaxed the lowest few. The free molecule is the lowest of up to four conformers, with its chain extended. A second search on the potential began from the lowest arrangements of the heads and their protons that it had found with ethyl tails.", "known_errors": "This kind of calculation missed our marks against measured monolayers, each of which was compared at its measured density, or else at the one with the lowest energy per molecule. For 33 layers the change of work function was off by 0.5 to 0.6 eV (69 to 87%, by the functional), mostly too negative, which is about as poor as guessing one value. Only 8 of those were measured from a clean face, and there rev-vdW-DF2 was off by 0.4 eV (56%). The tilts of 22 were off by 23° (109%), mostly too large. The thicknesses of 13 were off by 18%, and the densities of 18 by 19%, both mostly too small. The energies are unchecked. A second, harder search of 55 random layers found a packing over 0.1 eV lower for 3 of them, by up to 0.3 eV (16%). It moved their changes of work function, which depend strongly on the packing, by about 0.14 eV (12%) on average, and by up to 1.6 eV. Finer k-points moved 16 layers' energies by at most 0.02 eV (0.3% on average). The layer is a perfect crystal with at most three molecules in its cell, on a flat face. So small a cell can space the heads unevenly, which overstates a layer's crowding. A real layer has disordered chains, domains and pinholes, and may rebuild the face, as thiolates do on Cu, Ag and Au by binding adatoms. The search started from the stated form of the head, with acidic protons free to move, so another form may be lower. No barrier to forming the layer, or to its falling apart, was calculated. The energies leave out the entropy that a gas loses on binding, and any solvent, so they don't by themselves say which density forms. ", "face": {"name": "bare GaN(10-10)", "made": "The slab was cut from the bulk crystal, with 4 bilayers and a bare, relaxed back. The lowest 2 are held. It keeps the lattice constants of r²SCAN+rVV10, and was relaxed again in each layer's own cell."}, "molecule": {"formula": "C₃H₆O₂", "smiles": "OC(=O)CC", "R": "ethyl"}, "equation": "R–COOH → RCOO* + H*", "notation": "* marks what is on the face, and a negative energy is downhill from the clean face and the gas. The H* is on one of the face's anions. A tilt is from the face's normal, and the thickness runs from the clean face's highest atom to each molecule's highest, both other than H, and is averaged over the cell's molecules. The change of work function is that of the vacuum level over the face, against that under the slab. It leaves out band bending.", "layers": [{"molecules_per_nm²": 4.06, "area_per_molecule_Å²": 24.7, "molecules_in_the_cell": 2, "k_points": "2×3", "energy_of_the_equation_per_molecule_eV": {"rev-vdW-DF2": -3.22, "r²SCAN+rVV10": -3.49, "optB88-vdW": -3.43, "BEEF-vdW": -3.04}, "energy_per_area_in_rev-vdW-DF2_eV_per_nm²": -13.1, "change_of_work_function_eV": {"rev-vdW-DF2": -0.95, "r²SCAN+rVV10": -0.9, "optB88-vdW": -0.93, "BEEF-vdW": -0.8}, "thickness_Å": 4.2, "each_molecule's_bonds_to_the_face_Å": ["O–Ga 1.91", "O–Ga 1.95, O–Ga 1.99"], "packings_relaxed_with_the_potential": 434, "DFT's_other_packings_above_it_eV_per_molecule": [0.03, 0.24]}, {"molecules_per_nm²": 3.04, "area_per_molecule_Å²": 32.9, "molecules_in_the_cell": 1, "k_points": "3×3", "energy_of_the_equation_per_molecule_eV": {"rev-vdW-DF2": -3.53, "r²SCAN+rVV10": -3.84, "optB88-vdW": -3.72, "BEEF-vdW": -3.29}, "energy_per_area_in_rev-vdW-DF2_eV_per_nm²": -10.7, "change_of_work_function_eV": {"rev-vdW-DF2": -1.6, "r²SCAN+rVV10": -1.58, "optB88-vdW": -1.59, "BEEF-vdW": -1.49}, "thickness_Å": 3.6, "each_molecule's_bonds_to_the_face_Å": ["O–Ga 1.96, O–Ga 2.03"], "packings_relaxed_with_the_potential": 176, "DFT's_other_packings_above_it_eV_per_molecule": [0.0, 0.05]}, {"molecules_per_nm²": 2.43, "area_per_molecule_Å²": 41.1, "molecules_in_the_cell": 2, "k_points": "1×3", "energy_of_the_equation_per_molecule_eV": {"rev-vdW-DF2": -3.52, "r²SCAN+rVV10": -3.84, "optB88-vdW": -3.71, "BEEF-vdW": -3.28}, "energy_per_area_in_rev-vdW-DF2_eV_per_nm²": -8.6, "change_of_work_function_eV": {"rev-vdW-DF2": -1.38, "r²SCAN+rVV10": -1.36, "optB88-vdW": -1.37, "BEEF-vdW": -1.28}, "thickness_Å": 3.7, "each_molecule's_bonds_to_the_face_Å": ["O–Ga 1.96, O–Ga 2.02", "O–Ga 1.95, O–Ga 2.03"], "packings_relaxed_with_the_potential": 401, "DFT's_other_packings_above_it_eV_per_molecule": [0.01, 0.03]}], "between_the_densities": {"molecules_per_nm²_with_the_lowest_energy_per_molecule": {"rev-vdW-DF2": 3.04, "r²SCAN+rVV10": 2.43, "optB88-vdW": 3.04, "BEEF-vdW": 3.04}, "one_density_is_within_0.05_eV_of_the_lowest_in_every_method": true, "energy_of_each_added_molecule_eV": {"from 2.43 to 3.04 per nm²": {"rev-vdW-DF2": -3.5, "r²SCAN+rVV10": -3.8, "optB88-vdW": -3.8, "BEEF-vdW": -3.3}, "from 3.04 to 4.06 per nm²": {"rev-vdW-DF2": -2.3, "r²SCAN+rVV10": -2.4, "optB88-vdW": -2.5, "BEEF-vdW": -2.3}}, "note": "An added molecule's energy is a small difference between two layers, which magnifies their errors several times."}, "structure_of_one_layer": {"molecules_per_nm²": 4.06, "cell_Å": [[-8.053, 1.516, 0.0], [-0.323, -6.063, 0.0], [0.0, 0.0, 30.0]], "atoms_Å": ["Ga -1.47 -0.62 1.25 held", "N -2.65 -5.10 1.00 held", "Ga -1.55 -3.80 1.80 held", "N -2.48 -2.09 1.88 held", "Ga -0.33 -6.04 3.78 held", "N -1.26 -4.34 3.73 held", "Ga -8.21 -1.52 4.62 held", "N -1.09 -1.32 4.65 held", "Ga -6.98 -3.78 6.51", "N -7.92 -2.06 6.51", "Ga -1.57 -3.78 7.43", "N -2.48 -2.07 7.43", "Ga -8.07 1.53 9.28", "N -1.27 -4.36 9.32", "Ga -0.17 -3.03 10.20", "N -3.89 -2.82 10.22", "Ga -7.06 -3.65 1.25 held", "N -7.91 -2.07 1.00 held", "Ga -6.81 -0.77 1.80 held", "N -7.74 0.94 1.88 held", "Ga -5.59 -3.01 3.78 held", "N -6.52 -1.31 3.73 held", "Ga -5.42 -0.00 4.62 held", "N -6.68 -4.35 4.65 held", "Ga -4.19 -2.27 6.52", "N -5.13 -0.56 6.49", "Ga -6.81 -0.76 7.43", "N -7.75 0.96 7.45", "Ga -5.53 -3.00 9.33", "N -6.51 -1.30 9.32", "Ga -5.38 0.02 10.16", "N -1.09 -1.33 10.16", "Ga -4.27 -2.13 1.25 held", "N -5.12 -0.56 1.00 held", "Ga -4.02 0.75 1.80 held", "N -5.27 -3.61 1.88 held", "Ga -2.80 -1.50 3.78 held", "N -3.73 0.21 3.73 held", "Ga -2.95 -4.55 4.62 held", "N -3.88 -2.83 4.65 held", "Ga -1.40 -0.75 6.51", "N -2.65 -5.10 6.49", "Ga -4.36 -5.29 7.39", "N -5.30 -3.58 7.44", "Ga -2.84 -1.54 9.31", "N -3.72 0.20 9.22", "Ga -3.04 -4.47 10.13", "N -6.67 -4.36 10.17", "O -8.37 -6.27 12.93", "C -8.04 -7.47 12.96", "O -8.14 -8.28 11.92", "C -7.51 -8.13 14.22", "C -6.61 -9.34 13.99", "H -8.39 -8.42 14.82", "H -7.00 -7.34 14.79", "H -6.17 -9.68 14.94", "H -7.17 -10.18 13.55", "H -5.78 -9.08 13.30", "O -2.72 0.74 11.93", "C -3.66 0.09 12.51", "O -4.81 -0.19 12.01", "C -3.40 -0.43 13.91", "C -2.23 0.24 14.62", "H -3.21 -1.51 13.78", "H -4.34 -0.35 14.47", "H -2.14 -0.16 15.65", "H -1.29 0.05 14.10", "H -2.38 1.33 14.69", "H -1.19 -1.07 11.16", "H -6.84 -4.05 11.14"]}, "run_times": ["rev-vdW-DF2 relaxation of a molecule in VASP, with the learned potential PET-MAD-S choosing the steps, 2 runs (11 atoms): 170 to 171 s each on 32 vCPUs (AMD EPYC, Intel Xeon).", "single points of a molecule in VASP, in rev-vdW-DF2, optB88-vdW, BEEF-vdW (11 atoms): 216 s on 32 vCPUs (AMD EPYC).", "single points of a molecule in VASP, in r²SCAN+rVV10 (11 atoms): 245 s on 32 vCPUs (AMD EPYC).", "search over packings with the learned potential PET-MAD-S and D3, 10 runs (70 to 102 atoms): 387 to 1,302 s each on 32 vCPUs (AMD EPYC, Intel Xeon).", "rev-vdW-DF2 relaxation in VASP, with the learned potential PET-MAD-S choosing the steps, 9 runs (70 to 102 atoms): 326 to 962 s each on 32 vCPUs (AMD EPYC, Intel Xeon).", "rev-vdW-DF2 relaxation in VASP, with the learned potential PET-MAD-S choosing the steps, 9 runs (32 to 48 atoms): 207 to 949 s each on 16 vCPUs (AMD EPYC, Intel Xeon).", "single points in VASP, in rev-vdW-DF2, optB88-vdW, BEEF-vdW, 3 runs (70 to 102 atoms): 499 to 1,537 s each on 32 vCPUs (AMD EPYC).", "single points in VASP, in r²SCAN+rVV10, 6 runs (32 to 102 atoms): 935 to 3,923 s each on 32 vCPUs (AMD EPYC, Intel Xeon).", "single points in VASP, in rev-vdW-DF2, with spin, 2 runs (70 to 102 atoms): 220 to 1,171 s each on 32 vCPUs (AMD EPYC, Intel Xeon).", "single points in VASP, in rev-vdW-DF2, optB88-vdW, BEEF-vdW, 3 runs (32 to 48 atoms): 701 to 1,364 s each on 16 vCPUs (AMD EPYC).", "search over packings with the learned potential PET-MAD-S and D3, 5 runs (43 atoms): 148 to 412 s each on 16 vCPUs (AMD EPYC, Intel Xeon).", "single points in VASP, in rev-vdW-DF2, with spin (43 atoms): 319 s on 16 vCPUs (Intel Xeon)."]}